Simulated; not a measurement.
{"series": "Adsorption of the monoaminosilanes on β-Si₃N₄(0001) with 6.0 NH₂ and 6.0 NH per nm²", "what_changes": "the amino group", "about": "These values are gathered from the members' own records, and the series may have further members that aren't given here. A pair of members is compared in the methods that have both. The methods disagree on it if two put it in opposite orders, each by more than any stated margin, and it's otherwise too close to tell if one is within that margin. Signs are counted likewise. A percentage is null where the mean size is within the margin. Agreement between methods doesn't show that they're right.", "quantities": [{"quantity": "adsorption energy, in eV", "methods_and_checks": ["Plane-wave PAW DFT, with one adsorbate in a periodic slab's cell. A learned potential proposed the poses, r²SCAN+rVV10 relaxed the best, and the other functionals took its lowest structure, which they relaxed again on metals and left as it was elsewhere, so another form may be lower in them. Each value is for the lowest structure found in which the adsorbate stays whole, counted from the clean slab and the free adsorbate, and is negative for binding. A member that reacted in every start, or in effect in its lowest structure, is missing. Reactions weren't searched for and no barrier was calculated, so a member with no remark on a lower product may be only metastable too. Members can also differ in their cell, as each one's coverage shows, and unlike surfaces in their slab's thickness and in how fully they're ended."], "members": [{"member": "SiH3(NMe2)", "note": "0.7 per nm²; hydrogen-bonded; its class is unchecked against measurements", "r²SCAN+rVV10": -0.4, "rev-vdW-DF2": -0.37, "RPBE-D3": -0.42, "HSE06-D3": -0.45, "ωB97M-V": -0.42}, {"member": "SiH3(NEt2)", "note": "0.7 per nm²; no bond to the surface; its class is unchecked against measurements", "r²SCAN+rVV10": -0.53, "rev-vdW-DF2": -0.46, "RPBE-D3": -0.54, "HSE06-D3": -0.59, "ωB97M-V": -0.58}, {"member": "SiH3(NiPr2)", "note": "0.7 per nm²; no bond to the surface; its class is unchecked against measurements", "r²SCAN+rVV10": -0.54, "rev-vdW-DF2": -0.45, "RPBE-D3": -0.55, "HSE06-D3": -0.61, "ωB97M-V": -0.6}, {"member": "SiH3(NSi2H6)", "note": "0.7 per nm²; no bond to the surface; its class is unchecked against measurements", "r²SCAN+rVV10": -0.48, "rev-vdW-DF2": -0.4, "RPBE-D3": -0.5, "HSE06-D3": -0.61, "ωB97M-V": -0.55}], "agreement": {"margin": 0.05, "all methods": {"on_each_member's_sign": {"agree": 4, "disagree": 0}, "on_each_pair's_order": {"agree": 2, "disagree": 0, "too_close_to_tell": 4}}, "rev-vdW-DF2 against r²SCAN+rVV10": {"on_each_member's_sign": {"agree": 4, "disagree": 0}, "on_each_pair's_order": {"agree": 2, "disagree": 0, "too_close_to_tell": 4}, "mean_difference": 0.0675, "mean_absolute_difference_as_percent_of_the_mean_size": 13.8, "mean_absolute_difference_in_changes_between_members_as_percent_of_their_mean_size": 40.4}, "RPBE-D3 against r²SCAN+rVV10": {"on_each_member's_sign": {"agree": 4, "disagree": 0}, "on_each_pair's_order": {"agree": 3, "disagree": 0, "too_close_to_tell": 3}, "mean_difference": -0.015, "mean_absolute_difference_as_percent_of_the_mean_size": 3.1, "mean_absolute_difference_in_changes_between_members_as_percent_of_their_mean_size": 8.5}, "HSE06-D3 against r²SCAN+rVV10": {"on_each_member's_sign": {"agree": 4, "disagree": 0}, "on_each_pair's_order": {"agree": 3, "disagree": 0, "too_close_to_tell": 3}, "mean_difference": -0.0775, "mean_absolute_difference_as_percent_of_the_mean_size": 15.9, "mean_absolute_difference_in_changes_between_members_as_percent_of_their_mean_size": 53.2}, "ωB97M-V against r²SCAN+rVV10": {"on_each_member's_sign": {"agree": 4, "disagree": 0}, "on_each_pair's_order": {"agree": 3, "disagree": 0, "too_close_to_tell": 3}, "mean_difference": -0.05, "mean_absolute_difference_as_percent_of_the_mean_size": 10.3, "mean_absolute_difference_in_changes_between_members_as_percent_of_their_mean_size": 34.0}}}]}